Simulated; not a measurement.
{"reaction": "Ru(dmbd)(CO)2 + H2S → RuH(dmbd)(SH)(CO)2", "what": "Oxidative addition in the gas: the metal inserts into the S–H bond of H2S.", "abbreviations": {"dmbd": "2,3-dimethylbutadiene, C6H10"}, "about": "One reaction of two uncharged molecules in the gas. The first is a precursor for atomic layer or chemical vapour deposition, a fragment of one or the product of its earlier exchanges, and the other a co-reactant, etchant, by-product or radical that it may meet. Such reactions run where doses overlap, and are only analogues of those on a surface. The reaction was listed by rule, so the same pair may react faster in another way, and its molecules may never have been made. Each is taken as a monomer, though some, such as BH3 and many of Al's, dimerise. Formulas show which atoms are joined, and no multiple bonds.", "method": {"program": "PySCF 2.15.1, in Gaussian basis sets with density fitting. Elements beyond Kr have scalar-relativistic core potentials, and lighter ones no relativity.", "search": "The learned potential OrbMol-v2 searched each molecule's shapes, conformers and spins. It sought the path from random guesses with the bonds half made, and by drawing the free molecules together, and followed each saddle down on both sides. Isomers of one complex are taken to interconvert freely.", "structures": "The lowest few forms of each molecule and the lowest path's saddles were relaxed in ωB97X-D3(BJ), in def2-TZVP with def2-SVP on C and H. So were that path's intermediates, and the reactants' complex and the deepest one where the potential binds them by over 34 kJ/mol, in one whole spin. That functional also gave the harmonic vibrations (by finite differences), the dipoles, the Mayer bond orders and the Hirshfeld charges, whose free atoms are spherical, spin-restricted Hartree–Fock ones.", "energies": "Single points on those structures in def2-TZVPD, with no counterpoise correction. ωB97M-V is the main method, and each molecule has the spin that is lowest in it. Open shells are unrestricted, and so is a singlet saddle, pair's complex or molecule with a partly filled d shell, where ωB97X-D3(BJ) finds that lower. Those states were tested for stability only in that functional, from which the others start. The d⁰ molecules of Cr, Ru and Os were tested too, unless a doubt says otherwise, but are taken as open shells only where all four functionals prefer that by 8 kJ/mol or more, since exact exchange favours it. Other singlet molecules are restricted and untested. r²SCAN has no exact exchange, and usually puts barriers too low. Spin–orbit coupling is left out, but for the levels of free O, OH and halogen atoms, which are from separate first-order PBE0 runs in our DFT code.", "thermal_terms": "Ideal gases at 1 bar, of rigid rotors with unscaled harmonic vibrations, each in one conformer. The entropy of modes under about 100 cm⁻¹ is damped by Grimme's formula. All the methods share these terms.", "rates": "Transition-state theory from the free reactants over each saddle, with Eckart's tunnelling. That is in series with their meeting, as hard spheres 5 Å across, and with the products' parting, by detailed balance with such a meeting (or for a single product, with its falling apart at kT/h). They're forward rates, in the limit of high pressure, with any complex in a steady state. An error of 10 kJ/mol changes one eightfold at 300 °C. The shared entropies' error can be tenfold too, and isn't in the spread."}, "known_errors": ["Against measurements on small molecules, ωB97M-V missed three of our five marks. Its reaction enthalpies are off by 7 kJ/mol on average (8%) in 27 cases with no transition metal, which passed, and by 20 (24%) in 14 with one, which missed. Its 16 rates of abstraction are off threefold on average, which passed. Its 12 other rates are off twentyfold, and their changes between like cases by 106%, which missed. The worst are its only two of transition metals: Ti(NMe2)4 with NH3 is ten million times too slow, for no known reason, and Fe(CO)4 with H2, which changes spin, 20,000 times too fast. Its 20 activation energies are off by 7 kJ/mol (42%), which missed. In that order CCSD(T), which lacks that Ti case, is off by 6%, 16%, elevenfold, eightfold and 21%. Four more cases have no calculated rate. Nearly all the rates are of silanes and germanes, and none is of Mo, W, Ru, Rh or Ir, nor of an exchange between centres, a silylation, an addition to an oxo or a transfer of O.", "In 47 random cases with a rate, most of them small, a separate search from other random starts gave one over ten times higher in 1 (2%), by 300,000 times, and over ten times lower in 2.", "DFT refines only the potential's lowest saddle for a stage, unless that fails. "], "molecules": {"Ru(dmbd)(CO)2": {"spin": "singlet", "charges_e": ["Ru +0.30"], "dipole_D": 3.22, "symmetry_number": 1}, "H2S": {"spin": "singlet", "reacting_bonds": ["S–H 1.34 Å, order 0.99"], "charges_e": ["S -0.13"], "dipole_D": 1.16, "symmetry_number": 2}, "RuH(dmbd)(SH)(CO)2": {"search": "This form is from a further search, which made its ligands change places. It's 20 kJ/mol under the first search's in ωB97M-V, from which the path was sought.", "spin": "singlet", "reacting_bonds": ["Ru–S 2.46 Å, order 0.88", "Ru–H 1.60 Å, order 0.77"], "charges_e": ["Ru +0.30"], "dipole_D": 5.3, "symmetry_number": 1}}, "the_parted_bond_in_the_product": "S–H 4.00 Å, order 0.03", "reaction_enthalpy_at_298_K_kJ_mol": {"ωB97M-V": -81.9, "PW6B95-D3(BJ)": -69.8, "PBE0-D3(BJ)": -75.5, "r²SCAN-D4": -77.3, "range": "12.1 kJ/mol, 16% of their mean size", "signs": "agree"}, "of_which_zero_point_kJ_mol": 9.0, "reaction_entropy_at_298_K_J_mol_K": -160.4, "ωB97M-V_reaction_free_energy_at_1_bar_kJ_mol": {"100 °C": -21.9, "200 °C": -6.0, "300 °C": 9.7, "400 °C": 25.2}, "paths": [{"whole_spin": "singlet", "tries": 176, "path": "The lowest found. A lower one may exist.", "stages": [{"saddle_between": "the reactants' complex and the product, by descents on the potential, whose saddle is like this one", "imaginary_mode_cm-1": "656i", "enthalpy_over_the_free_reactants_at_298_K_kJ_mol": {"ωB97M-V": -38.6, "PW6B95-D3(BJ)": -29.3, "PBE0-D3(BJ)": -40.4, "r²SCAN-D4": -41.6, "range": "12.3 kJ/mol, 33% of their mean size", "signs": "agree"}, "of_which_zero_point_kJ_mol": 4.4, "entropy_at_298_K_J_mol_K": -165.8, "parting": ["S–H 1.80 Å, order 0.31"], "forming": ["Ru–S 2.45 Å, order 0.75", "Ru–H 1.62 Å, order 0.57"], "charge_on_the_first_reactants_atoms_e": 0.16, "structure_Å": "Ru 0.00 0.00 0.00; C -1.10 0.17 1.89; H -1.69 -0.68 2.26; H -1.65 1.12 1.87; C 0.30 0.14 2.16; C 0.89 -0.94 3.03; H 0.29 -1.86 2.95; H 0.85 -0.61 4.09; H 1.93 -1.17 2.78; C 1.10 1.12 1.47; C 0.39 2.03 0.61; H -0.54 2.49 0.96; H 0.99 2.68 -0.02; C 2.61 1.17 1.57; H 3.03 1.67 0.69; H 2.90 1.75 2.46; H 3.06 0.17 1.65; C 1.28 0.01 -1.41; O 2.07 0.03 -2.23; C -1.56 0.47 -1.11; O -2.49 0.71 -1.73; S -0.71 -2.35 -0.13; H 0.17 -2.90 -0.98; H 0.73 -1.40 0.39"}], "lowest_complexes_found": [{"what": "the reactants' complex", "enthalpy_over_the_free_reactants_at_298_K_kJ_mol": {"ωB97M-V": -91.3, "PW6B95-D3(BJ)": -84.5, "PBE0-D3(BJ)": -94.9, "r²SCAN-D4": -91.3, "range": "10.4 kJ/mol, 11% of their mean size", "signs": "agree"}, "entropy_at_298_K_J_mol_K": -156.4, "parting": ["S–H 1.34 Å, order 0.95"], "forming": ["Ru–S 2.40 Å, order 0.58", "Ru–H 3.11 Å, order 0.00"], "charge_on_the_first_reactants_atoms_e": -0.18}]}], "rates": {"°C": [100, 200, 300, 400], "log10_rate_constant_cm3_per_molecule_and_s": {"ωB97M-V": [-9.9, -10.6, -11.2, -11.6], "PW6B95-D3(BJ)": [-11.0, -11.6, -12.0, -12.3], "PBE0-D3(BJ)": [-9.7, -10.5, -11.0, -11.4], "r²SCAN-D4": [-9.6, -10.3, -10.9, -11.3], "range": [1.4, 1.3, 1.1, 1.0]}, "ωB97M-V_log10_chance_per_collision": [-0.5, -1.3, -1.9, -2.3], "ωB97M-V_limited_at_300_°C_by": "a saddle", "ωB97M-V_tunnelling_factor_at_the_highest_saddle": [1.0, 1.0, 1.0, 1.0]}, "doubts": ["A single product has to lose its energy in collisions, so at a reactor's low pressure the rate can be far lower, or the product may fall apart in another way.", "Some of these results are doubtful; see the notes after them."], "notes_on_the_results": {"doubts": ["In ωB97X-D3(BJ) RuH(dmbd)(SH)(CO)2 has a singlet form at least 49 kJ/mol lower, in which a new C–H bond has formed, so it may not last.", "Its highest saddle lies below the free reactants in electronic energy, where transition-state theory overstates the rate. No barrier was sought on the way into the complex before it.", "The product's values are for its lowest isomer, whose new ligands are 159° apart. The path may end in a higher isomer that has them side by side, and no way between the two was sought."]}, "run_times": ["search over shapes, conformers and spins, with the learned potential OrbMol-v2, 3 runs (3 to 24 atoms): 6 to 193 s each on 4 vCPUs (AMD EPYC, Intel Xeon).", "ωB97X-D3(BJ) relaxations and vibrations, and single points in four functionals, in PySCF (21 atoms): 2,797 s on 8 vCPUs (AMD EPYC).", "ωB97X-D3(BJ) relaxations and vibrations, and single points in four functionals, in PySCF (3 atoms): 7 s on 4 vCPUs (Intel Xeon).", "ωB97X-D3(BJ) relaxations and vibrations, and single points in four functionals, in PySCF, 2 runs (24 atoms): 4,396 to 6,962 s each on 16 vCPUs (AMD EPYC).", "search for a reaction's path, with the learned potential OrbMol-v2, 2 runs (24 atoms): 1,133 to 1,276 s each on 16 vCPUs (AMD EPYC).", "ωB97X-D3(BJ) saddle search and vibrations, and single points in four functionals, in PySCF (24 atoms): 1,537 s on 16 vCPUs (AMD EPYC).", "ωB97X-D3(BJ) relaxation of a complex, its vibrations, and single points in four functionals, in PySCF (24 atoms): 2,487 s on 16 vCPUs (Intel Xeon).", "search for forms with the ligands in other places, with the learned potential OrbMol-v2 (24 atoms): 64 s on 4 vCPUs (Intel Xeon)."]}